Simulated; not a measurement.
{"series": "Guests in Ta₂AlC, on the Ta site", "what_changes": "the guest", "about": "These values are gathered from the members' own records, and the series may have further members that aren't given here. A pair of members is compared in the methods that have both. The methods disagree on it if two put it in opposite orders, each by more than any stated margin, and it's otherwise too close to tell if one is within that margin. Signs are counted likewise. A percentage is null where the mean size is within the margin. Agreement between methods doesn't show that they're right.", "quantities": [{"quantity": "the solution energy from the guest's element, with the replaced atom going to its own pure element, in eV", "methods_and_checks": ["Calculated in the DFT code at 0 K, at r²SCAN's structures, which began from a learned potential's search. The other methods are single points. These solution energies haven't been checked against measurements."], "members": [{"member": "Li", "r²SCAN": 1.45, "PBEsol": 1.65, "RPBE": 1.37, "optB86b-vdW": 1.49}, {"member": "Be", "r²SCAN": 2.37, "PBEsol": 2.38, "RPBE": 2.19, "optB86b-vdW": 2.27}, {"member": "Na", "r²SCAN": 2.99, "PBEsol": 3.27, "RPBE": 3.05, "optB86b-vdW": 3.02}, {"member": "Mg", "r²SCAN": 1.5, "PBEsol": 1.69, "RPBE": 1.51, "optB86b-vdW": 1.54}, {"member": "Si", "r²SCAN": 3.86, "PBEsol": 3.47, "RPBE": 3.62, "optB86b-vdW": 3.63}, {"member": "K", "r²SCAN": 5.89, "PBEsol": 5.84, "RPBE": 5.86, "optB86b-vdW": 5.53}, {"member": "Ca", "r²SCAN": 1.98, "PBEsol": 1.98, "RPBE": 2.01, "optB86b-vdW": 1.76}, {"member": "Sc", "r²SCAN": -0.52, "PBEsol": -0.41, "RPBE": -0.4, "optB86b-vdW": -0.51}, {"member": "Ti", "r²SCAN": -0.75, "PBEsol": -0.67, "RPBE": -0.65, "optB86b-vdW": -0.7}, {"member": "V", "r²SCAN": 0.19, "PBEsol": 0.2, "RPBE": 0.17, "optB86b-vdW": 0.19}, {"member": "Cr", "r²SCAN": 1.22, "PBEsol": 1.28, "RPBE": 1.14, "optB86b-vdW": 1.23}, {"member": "Mn", "r²SCAN": 1.2, "PBEsol": 1.53, "RPBE": 1.27, "optB86b-vdW": 1.42}, {"member": "Fe", "r²SCAN": 2.0, "PBEsol": 1.96, "RPBE": 1.81, "optB86b-vdW": 1.89}, {"member": "Co", "r²SCAN": 2.27, "PBEsol": 2.22, "RPBE": 2.05, "optB86b-vdW": 2.14}, {"member": "Ni", "r²SCAN": 2.28, "PBEsol": 2.24, "RPBE": 2.04, "optB86b-vdW": 2.14}, {"member": "Cu", "r²SCAN": 2.69, "PBEsol": 2.8, "RPBE": 2.52, "optB86b-vdW": 2.67}, {"member": "Zn", "r²SCAN": 2.68, "PBEsol": 2.79, "RPBE": 2.61, "optB86b-vdW": 2.69}, {"member": "Ge", "r²SCAN": 4.19, "PBEsol": 4.07, "RPBE": 3.93, "optB86b-vdW": 3.97}, {"member": "Y", "r²SCAN": 0.82, "PBEsol": 0.82, "RPBE": 0.79, "optB86b-vdW": 0.68}, {"member": "Zr", "r²SCAN": -0.41, "PBEsol": -0.38, "RPBE": -0.4, "optB86b-vdW": -0.43}, {"member": "Nb", "r²SCAN": -0.03, "PBEsol": -0.03, "RPBE": -0.05, "optB86b-vdW": -0.04}, {"member": "Mo", "r²SCAN": 0.89, "PBEsol": 0.76, "RPBE": 0.76, "optB86b-vdW": 0.77}, {"member": "Ru", "r²SCAN": 1.61, "PBEsol": 1.59, "RPBE": 1.48, "optB86b-vdW": 1.55}, {"member": "Rh", "r²SCAN": 1.6, "PBEsol": 1.66, "RPBE": 1.48, "optB86b-vdW": 1.57}, {"member": "Pd", "r²SCAN": 1.85, "PBEsol": 1.97, "RPBE": 1.73, "optB86b-vdW": 1.85}, {"member": "Ag", "r²SCAN": 3.16, "PBEsol": 3.17, "RPBE": 3.0, "optB86b-vdW": 3.07}, {"member": "Cd", "r²SCAN": 3.36, "PBEsol": 3.41, "RPBE": 3.32, "optB86b-vdW": 3.32}, {"member": "In", "r²SCAN": 3.5, "PBEsol": 3.58, "RPBE": 3.57, "optB86b-vdW": 3.55}, {"member": "Sn", "r²SCAN": 4.03, "PBEsol": 4.05, "RPBE": 3.95, "optB86b-vdW": 3.99}, {"member": "Sb", "r²SCAN": 4.62, "PBEsol": 4.55, "RPBE": 4.44, "optB86b-vdW": 4.48}, {"member": "La", "r²SCAN": 3.3, "PBEsol": 3.2, "RPBE": 3.0, "optB86b-vdW": 3.03}, {"member": "Hf", "r²SCAN": -0.5, "PBEsol": -0.43, "RPBE": -0.41, "optB86b-vdW": -0.46}, {"member": "W", "r²SCAN": 1.2, "PBEsol": 1.03, "RPBE": 1.06, "optB86b-vdW": 1.04}, {"member": "Re", "r²SCAN": 1.61, "PBEsol": 1.48, "RPBE": 1.49, "optB86b-vdW": 1.49}, {"member": "Os", "r²SCAN": 2.15, "PBEsol": 2.07, "RPBE": 2.01, "optB86b-vdW": 2.03}, {"member": "Ir", "r²SCAN": 2.02, "PBEsol": 2.04, "RPBE": 1.9, "optB86b-vdW": 1.95}, {"member": "Pt", "r²SCAN": 1.76, "PBEsol": 1.99, "RPBE": 1.67, "optB86b-vdW": 1.81}, {"member": "Au", "r²SCAN": 2.8, "PBEsol": 2.88, "RPBE": 2.65, "optB86b-vdW": 2.75}, {"member": "Bi", "r²SCAN": 5.24, "PBEsol": 5.11, "RPBE": 5.01, "optB86b-vdW": 5.02}], "agreement": {"margin": 0.05, "PBEsol against r²SCAN": {"on_each_member's_sign": {"agree": 38, "disagree": 0, "too_close_to_tell": 1}, "on_each_pair's_order": {"agree": 706, "disagree": 8, "too_close_to_tell": 27}, "mean_difference": 0.019, "mean_absolute_difference_as_percent_of_the_mean_size": 4.4, "mean_absolute_difference_in_changes_between_members_as_percent_of_their_mean_size": 8.1}, "RPBE against r²SCAN": {"on_each_member's_sign": {"agree": 38, "disagree": 0, "too_close_to_tell": 1}, "on_each_pair's_order": {"agree": 711, "disagree": 0, "too_close_to_tell": 30}, "mean_difference": -0.0903, "mean_absolute_difference_as_percent_of_the_mean_size": 5.4, "mean_absolute_difference_in_changes_between_members_as_percent_of_their_mean_size": 7.0}, "optB86b-vdW against r²SCAN": {"on_each_member's_sign": {"agree": 38, "disagree": 0, "too_close_to_tell": 1}, "on_each_pair's_order": {"agree": 715, "disagree": 1, "too_close_to_tell": 25}, "mean_difference": -0.0687, "mean_absolute_difference_as_percent_of_the_mean_size": 4.4, "mean_absolute_difference_in_changes_between_members_as_percent_of_their_mean_size": 7.0}}}]}